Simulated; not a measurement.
{"material": "Fm-3m Rb₂PbCl₆(100) on P4/nmm WO₃(001)", "family": "junctions of semiconductors and insulators", "design": {"substrate": "WO3", "film": "Rb2PbCl6", "fit": 1}, "method": "One abrupt interface between two stoichiometric slabs in vacuum, at 0 K, with the film strained to the substrate. Indices are on the axes of each space group's standard setting. Each crystal was relaxed beforehand in r²SCAN+rVV10 in VASP. The learned potential PET-MAD ranked its faces and endings, and with D3 chose the arrangement, and but for magnetic metals and some other magnets set the film's thinning and inner displacements and each slab's far face, which DFT holds as they are. r²SCAN+rVV10 in our DFT code (PAW, 480 eV, dipole correction) relaxed up to 6 Å on each side of the interface, and the same atoms of each slab alone, for up to three pairs of endings. The values are those of the pair with the highest work of separation less the cost of its two cuts, which is the potential's less what the bare slabs gain in DFT. Band edges are those of the unstrained bulk crystals in HSE06, plus any spin–orbit shift from r²SCAN in VASP, lined up by the atoms' potentials in each slab's middle, and followed to the interface along any field there.", "check_against_measurements": {"summary": "The valence offsets were compared with published measurements on 103 pairs, whatever face was measured, and the conduction offsets on 40, many of them derived from measured gaps. They were 0.91 and 0.93 eV off (root mean square). Half of the valence offsets were within 0.38 eV, but 19 missed by over 1 eV, and the worst by 3.9 eV. Sorted afterwards, those with a face that is said to be made neutral by a partly filled plane, or with a warning of a field, did no better than predicting no change, and those with a gap of over 6 eV were about 1.2 eV off. The work and the dipole are unchecked. About a fifth of the library was added after this comparison: most of its magnets, ordered alloys and semimetals, every crystal of over 24 atoms, and those with Pr, Nd or a noble gas.", "properties": {"valence offset": {"bar": "missed, with a mean error in a change of 0.92 eV, against a bar of 0.35 and 1.76 for predicting no change", "least_change_taken_as_resolved": "0.95 eV"}, "conduction offset": {"bar": "missed, with a mean error in a change of 0.70 eV, against a bar of 0.35 and 1.42 for predicting no change", "least_change_taken_as_resolved": "0.95 eV"}}}, "known_limit": "Our DFT code often warns that a k-mesh, which is shifted off Γ, lacks the crystal's symmetry. For 107 bulk crystals with that warning, the HSE06 gaps were within 0.1 eV of VASP's. Its effect on the slabs is untested.", "warnings": ["Nothing tests how far the two crystals would react in time, or whether this interface could be grown. Other faces, endings or oxygen contents can give very different values."], "caution": "Some of these results are doubtful; see the notes after them.", "substrate": {"formula": "WO3", "space_group": "P4/nmm", "lattice_lengths_A": [5.302, 5.302, 3.92], "face": "(001)", "cells_in_the_ending": 1, "outer_planes_before_relaxing": "O, WO₄ at 2.0 Å, W at 2.3 Å (the cut goes through a plane of O₂, and leaves it partly filled, with O)", "on_the_relaxed_bare_face": "each element's outermost atom lies at a depth of 0.0 Å for O and 1.7 Å for W", "hse06_gap_eV": 1.66, "r2scan_rvv10_gap_without_spin_orbit_coupling_eV": 0.94, "spin_orbit_coupling_included": true, "bare_ionisation_energy_eV": 8.52, "bare_electron_affinity_eV": 6.85}, "film": {"formula": "Rb2PbCl6", "space_group": "Fm-3m", "lattice_lengths_A": [10.141, 10.141, 10.141], "face": "(100)", "cells_in_the_ending": 1, "outer_planes_before_relaxing": "RbCl, PbCl₄ at 2.5 Å (the cut goes through a plane of Rb₂Cl₂, and leaves it partly filled, with RbCl)", "on_the_relaxed_bare_face": "each element's outermost atom lies at a depth of 0.0 Å for Cl, 0.6 Å for Rb and 2.5 Å for Pb", "note": "The lattice lengths are the unstrained crystal's, and the bare levels the strained film's.", "hse06_gap_eV": 2.28, "r2scan_rvv10_gap_without_spin_orbit_coupling_eV": 1.46, "spin_orbit_coupling_included": true, "bare_ionisation_energy_eV": 7.02, "bare_electron_affinity_eV": 4.74}, "fit": "1 cell of Rb₂PbCl₆(100) on 2 of WO₃(001), with [01-1] along [110], in 56.2 Å² and 141 atoms; the film is strained by +4.6% and +4.6% in the plane and −4.8% along its normal", "values": {"valence_offset_eV": 0.95, "conduction_offset_eV": 1.56, "work_of_separation_J_per_m2": 0.16, "shortest_distance_across_A": 2.8, "interface_dipole_eV": -0.55, "alignment": "staggered (type II), with the lower conduction edge in WO₃ and the higher valence edge in Rb₂PbCl₆"}, "standard_errors": {}, "definitions": {"valence_offset_eV": "The film's valence edge less the substrate's.", "conduction_offset_eV": "The film's conduction edge less the substrate's.", "work_of_separation_J_per_m2": "The energy to part the interface into two relaxed slabs, with the film still strained.", "shortest_distance_across_A": "The shortest distance between an atom of the substrate and one of the film.", "interface_dipole_eV": "How far joining raises the film's levels against the substrate's, from where a common vacuum level puts them."}, "search": ["the learned potential PET-MAD, with D3's dispersion, relaxed 32 placings, and has a work of separation of 0.18 J/m² for this one", "WO₃ ends, before relaxing and in one cell of its face, in O, WO₄ at 2.0 Å, W at 2.3 Å (the cut goes through a plane of O₂, and leaves it partly filled, with O)", "Rb₂PbCl₆ ends, before relaxing and in one cell of its face, in RbCl, PbCl₄ at 2.5 Å (the cut goes through a plane of Rb₂Cl₂, and leaves it partly filled, with RbCl)"], "other_endings": [], "bonding": "shortest distance across 2.80 Å (Rb–O, the film's atom first); contacts within 1.17 times their covalent radii and 0.7 Å of both atoms' shortest: Rb–O 1.8 per nm² at 2.80 Å", "structure": {"cell_A": [[5.302, 5.302, 0.0], [-5.302, 5.302, 0.0], [0.0, 0.0, 64.0]], "symbols": "O W O O O O W O O W O O O O W O O W O O O O W O O W O O O O W O O W O O O O W O O W O O O O W O O W O O O O W O O W O O O O W O O W O O O O W O O W O O O O W O O W O O O O W O O W O O O O W O Rb Cl Pb Cl Cl Cl Cl Cl Rb Rb Cl Pb Cl Cl Cl Cl Cl Rb Rb Cl Pb Cl Cl Cl Cl Cl Rb Rb Cl Pb Cl Cl Cl Cl Cl Rb Rb Cl Pb Cl Cl Cl Cl Cl Rb", "substrate_atoms": 96, "positions_from_the_learned_potential_A": [[-0.0, 2.65, 7.16], [0.01, 2.65, 8.85], [-1.35, 6.6, 9.12], [-3.95, 6.6, 9.12], [1.35, 4.01, 9.11], [3.94, 4.0, 9.11], [-2.65, 5.3, 9.54], [-0.0, 2.66, 11.17], [-2.65, 5.3, 11.26], [0.0, 2.65, 12.93], [-1.33, 6.63, 13.18], [1.33, 1.33, 13.18], [1.33, 3.98, 13.18], [3.98, 3.98, 13.18], [-2.65, 5.3, 13.44], [0.0, 2.65, 15.09], [-2.65, 5.3, 15.19], [0.0, 2.65, 16.85], [-1.33, 6.63, 17.1], [1.33, 1.33, 17.1], [1.33, 3.98, 17.1], [3.98, 3.98, 17.1], [-2.65, 5.3, 17.36], [0.0, 2.65, 19.01], [-2.65, 5.3, 19.11], [0.0, 2.65, 20.77], [-1.33, 6.63, 21.02], [1.33, 1.33, 21.02], [1.33, 3.98, 21.02], [3.98, 3.98, 21.02], [-2.65, 5.3, 21.28], [0.0, 2.65, 22.93], [-2.65, 5.3, 23.03], [0.0, 2.65, 24.69], [-1.33, 6.63, 24.94], [1.33, 1.33, 24.94], [1.33, 3.98, 24.94], [3.98, 3.98, 24.94], [-2.65, 5.3, 25.26], [0.03, 2.75, 26.96], [-2.65, 5.31, 27.01], [0.01, 2.76, 28.67], [-1.32, 6.61, 29.13], [1.29, 1.39, 29.1], [1.31, 4.0, 29.13], [-1.3, 9.22, 29.12], [-2.77, 5.3, 29.37], [-2.81, 5.22, 31.05], [-0.0, 7.95, 7.16], [0.01, 7.96, 8.85], [3.95, 6.6, 9.12], [1.35, 6.6, 9.12], [-3.96, 4.01, 9.11], [-1.36, 4.0, 9.11], [2.66, 5.3, 9.54], [-0.0, 7.96, 11.17], [2.65, 5.3, 11.26], [0.0, 7.95, 12.93], [-1.33, 1.33, 13.18], [1.33, 6.63, 13.18], [1.33, 9.28, 13.18], [-1.33, 3.98, 13.18], [2.65, 5.3, 13.44], [0.0, 7.95, 15.09], [2.65, 5.3, 15.19], [0.0, 7.95, 16.85], [-1.33, 1.33, 17.1], [1.33, 6.63, 17.1], [1.33, 9.28, 17.1], [-1.33, 3.98, 17.1], [2.65, 5.3, 17.36], [0.0, 7.95, 19.01], [2.65, 5.3, 19.11], [0.0, 7.95, 20.77], [-1.33, 1.33, 21.02], [1.33, 6.63, 21.02], [1.33, 9.28, 21.02], [-1.33, 3.98, 21.02], [2.65, 5.3, 21.28], [0.0, 7.95, 22.93], [2.65, 5.3, 23.03], [0.0, 7.95, 24.69], [-1.33, 1.33, 24.94], [1.33, 6.63, 24.94], [1.33, 9.28, 24.94], [-1.33, 3.98, 24.94], [2.65, 5.3, 25.26], [-0.04, 7.86, 26.96], [2.65, 5.3, 27.0], [-0.01, 7.84, 28.67], [-1.26, 1.35, 29.04], [1.34, 6.66, 29.1], [1.26, 9.26, 29.03], [-1.34, 3.95, 29.1], [2.78, 5.3, 29.38], [2.8, 5.4, 31.07], [2.78, 7.76, 56.22], [0.11, 5.09, 56.84], [0.12, 5.1, 54.3], [0.16, 7.65, 54.26], [0.09, 2.54, 54.26], [-2.43, 5.07, 54.25], [2.67, 5.12, 54.27], [0.14, 5.1, 51.78], [-2.53, 7.76, 51.91], [2.77, 7.75, 51.77], [0.12, 10.4, 51.95], [0.12, 10.4, 49.43], [0.13, 2.36, 49.43], [0.12, 7.84, 49.44], [2.87, 5.11, 49.43], [-2.62, 5.1, 49.44], [0.12, 10.4, 46.93], [2.77, 7.76, 47.02], [-2.53, 7.75, 47.02], [0.12, 5.1, 47.12], [0.12, 5.1, 44.61], [0.13, 7.66, 44.6], [0.12, 2.54, 44.61], [-2.44, 5.11, 44.61], [2.69, 5.1, 44.61], [0.12, 5.1, 42.1], [-2.53, 7.76, 42.19], [2.77, 7.75, 42.19], [0.12, 10.4, 42.29], [0.12, 10.4, 39.78], [0.13, 2.36, 39.78], [0.12, 7.84, 39.78], [2.87, 5.11, 39.78], [-2.62, 5.1, 39.78], [0.09, 10.38, 37.27], [2.76, 7.73, 37.37], [-2.52, 7.8, 37.22], [0.21, 5.16, 37.44], [0.13, 5.09, 34.91], [0.12, 7.65, 34.88], [0.09, 2.54, 35.03], [-2.43, 5.07, 35.1], [2.67, 5.16, 34.89], [-0.0, 4.95, 32.4], [-2.53, 2.61, 32.92]], "relaxed_positions_A": [[-0.0, 2.65, 7.16], [0.01, 2.65, 8.85], [-1.35, 6.6, 9.12], [-3.95, 6.6, 9.12], [1.35, 4.01, 9.11], [3.94, 4.0, 9.11], [-2.65, 5.3, 9.54], [-0.0, 2.66, 11.17], [-2.65, 5.3, 11.26], [0.0, 2.65, 12.93], [-1.33, 6.63, 13.18], [1.33, 1.33, 13.18], [1.33, 3.98, 13.18], [3.98, 3.98, 13.18], [-2.65, 5.3, 13.44], [0.0, 2.65, 15.09], [-2.65, 5.3, 15.19], [0.0, 2.65, 16.85], [-1.33, 6.63, 17.1], [1.33, 1.33, 17.1], [1.33, 3.98, 17.1], [3.98, 3.98, 17.1], [-2.65, 5.3, 17.36], [0.0, 2.65, 19.01], [-2.65, 5.3, 19.11], [0.0, 2.65, 20.77], [-1.33, 6.63, 21.02], [1.33, 1.33, 21.02], [1.33, 3.98, 21.02], [3.98, 3.98, 21.02], [-2.65, 5.3, 21.28], [0.0, 2.65, 22.93], [-2.65, 5.3, 23.03], [0.0, 2.65, 24.69], [-1.33, 6.63, 24.94], [1.33, 1.33, 24.94], [1.33, 3.98, 24.94], [3.98, 3.98, 24.94], [-2.65, 5.3, 25.23], [-0.01, 2.67, 26.88], [-2.67, 5.32, 26.97], [-0.01, 2.76, 28.61], [-1.31, 6.63, 29.03], [1.29, 1.4, 29.05], [1.32, 4.0, 28.93], [-1.29, 9.23, 28.96], [-2.76, 5.33, 29.3], [-2.76, 5.25, 30.98], [-0.0, 7.95, 7.16], [0.01, 7.96, 8.85], [3.95, 6.6, 9.12], [1.35, 6.6, 9.12], [-3.96, 4.01, 9.11], [-1.36, 4.0, 9.11], [2.66, 5.3, 9.54], [-0.0, 7.96, 11.17], [2.65, 5.3, 11.26], [0.0, 7.95, 12.93], [-1.33, 1.33, 13.18], [1.33, 6.63, 13.18], [1.33, 9.28, 13.18], [-1.33, 3.98, 13.18], [2.65, 5.3, 13.44], [0.0, 7.95, 15.09], [2.65, 5.3, 15.19], [0.0, 7.95, 16.85], [-1.33, 1.33, 17.1], [1.33, 6.63, 17.1], [1.33, 9.28, 17.1], [-1.33, 3.98, 17.1], [2.65, 5.3, 17.36], [0.0, 7.95, 19.01], [2.65, 5.3, 19.11], [0.0, 7.95, 20.77], [-1.33, 1.33, 21.02], [1.33, 6.63, 21.02], [1.33, 9.28, 21.02], [-1.33, 3.98, 21.02], [2.65, 5.3, 21.28], [0.0, 7.95, 22.93], [2.65, 5.3, 23.03], [0.0, 7.95, 24.69], [-1.33, 1.33, 24.94], [1.33, 6.63, 24.94], [1.33, 9.28, 24.94], [-1.33, 3.98, 24.94], [2.65, 5.31, 25.22], [0.02, 7.87, 26.87], [2.67, 5.33, 26.97], [0.01, 7.86, 28.59], [-1.27, 1.37, 29.04], [1.34, 6.66, 29.04], [1.26, 9.26, 29.0], [-1.35, 3.97, 28.96], [2.76, 5.29, 29.26], [2.76, 5.25, 30.95], [2.73, 7.38, 55.69], [0.06, 4.71, 56.31], [0.08, 4.71, 53.77], [0.11, 7.26, 53.74], [0.04, 2.16, 53.73], [-2.48, 4.69, 53.72], [2.62, 4.74, 53.75], [0.09, 4.72, 51.26], [-2.58, 7.37, 51.39], [2.72, 7.36, 51.25], [0.07, 10.02, 51.43], [0.07, 10.02, 48.91], [0.08, 1.97, 48.91], [0.07, 7.46, 48.91], [2.82, 4.72, 48.91], [-2.67, 4.71, 48.91], [0.07, 10.02, 46.4], [2.72, 7.37, 46.5], [-2.58, 7.37, 46.5], [0.07, 4.72, 46.59], [0.07, 4.72, 44.08], [0.08, 7.28, 44.08], [0.07, 2.15, 44.09], [-2.49, 4.72, 44.08], [2.64, 4.71, 44.09], [0.07, 4.71, 41.58], [-2.58, 7.37, 41.67], [2.72, 7.37, 41.67], [0.07, 10.02, 41.77], [0.07, 10.02, 39.26], [0.08, 1.97, 39.25], [0.07, 7.46, 39.26], [2.82, 4.72, 39.26], [-2.67, 4.71, 39.26], [0.06, 9.93, 36.74], [2.68, 7.36, 36.95], [-2.5, 7.39, 36.78], [0.13, 4.94, 36.92], [0.07, 4.65, 34.41], [-0.02, 7.17, 34.08], [0.02, 2.12, 34.73], [-2.48, 4.68, 34.58], [2.61, 4.75, 34.41], [0.02, 4.16, 31.87], [-2.52, 2.23, 32.56]], "largest_force_eV_per_A": 0.08}, "notes_on_the_results": {"warnings": ["The slab of WO₃ carries a field, by which its levels are put 0.12 eV lower at the interface than in its middle. The values are less sure for that.", "WO₃'s bare levels, and so the dipole, are those of its partly filled plane, and may be far from a real surface's. So may the line-up, where the crystals hardly bond.", "Rb₂PbCl₆'s bare levels, and so the dipole, are those of its partly filled plane, and may be far from a real surface's. So may the line-up, where the crystals hardly bond."]}, "run_times": ["structure search with the learned potential PET-MAD and D3 (141 atoms): 549 s on 16 vCPUs (AMD EPYC).", "r²SCAN+rVV10 potentials and edges of a bulk crystal in our DFT code, 2 runs (8 to 9 atoms): 5 to 8 s each on 16 vCPUs (AMD EPYC, Intel Xeon).", "HSE06 band edges of a bulk crystal in our DFT code, 2 runs (8 to 9 atoms): 5 to 6 s each on 16 vCPUs (AMD EPYC).", "r²SCAN+rVV10 relaxation of a slab in our DFT code, 4 runs (45 to 141 atoms): 47 to 1,001 s each on 16 vCPUs (AMD EPYC).", "r²SCAN+rVV10 single point of a slab in our DFT code, 3 runs (45 to 141 atoms): 37 to 264 s each on 16 vCPUs (AMD EPYC, Intel Xeon)."]}